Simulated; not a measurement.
{"series": "Ordered monolayers: R = butyl; bare Au(111); 4.58 molecules per nm²", "what_changes": "the head", "about": "These values are gathered from the members' own records, and the series may have further members that aren't given here. A pair of members is compared in the methods that have both. The methods disagree on it if two put it in opposite orders, each by more than any stated margin, and it's otherwise too close to tell if one is within that margin. Signs are counted likewise. A percentage is null where the mean size is within the margin. Agreement between methods doesn't show that they're right.", "quantities": [{"quantity": "the energy of the equation, per molecule, in eV", "methods_and_checks": ["Plane-wave PAW DFT in VASP 6.6.1, at 0 K with no vibrations. rev-vdW-DF2 relaxed the structures, and r²SCAN+rVV10, optB88-vdW and BEEF-vdW are single points on those. These calculations missed our marks against measured monolayers, as their changes of work function are off by 69 to 87%, mostly too negative, and their energies are unchecked. A second, harder search of 55 random layers found a packing over 0.1 eV lower for 3 of them, by up to 0.3 eV (16%). It moved their changes of work function, which depend strongly on the packing, by about 0.14 eV (12%) on average, and by up to 1.6 eV."], "members": [{"member": "R–COOH → RCOO* + ½ H₂", "rev-vdW-DF2": 0.0, "r²SCAN+rVV10": -0.06, "optB88-vdW": -0.21, "BEEF-vdW": 0.27}, {"member": "R–C≡CH → RCC* + ½ H₂", "rev-vdW-DF2": -0.08, "r²SCAN+rVV10": -0.14, "optB88-vdW": -0.14, "BEEF-vdW": 0.44}, {"member": "R–NH₂ → RNH₂*", "note": "This layer is overcrowded: in rev-vdW-DF2 that of 3.92 per nm², at -0.92 eV a molecule, is lower even per area.", "rev-vdW-DF2": -0.75, "r²SCAN+rVV10": -0.81, "optB88-vdW": -0.89, "BEEF-vdW": -0.44}, {"member": "R–OH → RO* + ½ H₂", "rev-vdW-DF2": 0.56, "r²SCAN+rVV10": 0.53, "optB88-vdW": 0.39, "BEEF-vdW": 0.88}, {"member": "R–PO(OH)₂ → RPO₃* + H₂", "note": "This layer is overcrowded: in rev-vdW-DF2 that of 3.43 per nm², at 0.89 eV a molecule, is lower even per area.", "rev-vdW-DF2": 1.01, "r²SCAN+rVV10": 0.96, "optB88-vdW": 0.79, "BEEF-vdW": 1.56}, {"member": "R–PO(OH)₂ → RPO₃H* + ½ H₂", "rev-vdW-DF2": -0.69, "r²SCAN+rVV10": -0.86, "optB88-vdW": -0.94, "BEEF-vdW": -0.18}, {"member": "R–SH → RS* + ½ H₂", "rev-vdW-DF2": -0.84, "r²SCAN+rVV10": -0.9, "optB88-vdW": -0.93, "BEEF-vdW": -0.31}, {"member": "R–SO₃H → RSO₃* + ½ H₂", "rev-vdW-DF2": -0.39, "r²SCAN+rVV10": -0.58, "optB88-vdW": -0.63, "BEEF-vdW": -0.01}], "agreement": {"margin": 0.1, "all methods": {"on_each_member's_sign": {"agree": 5, "disagree": 2, "too_close_to_tell": 1}, "on_each_pair's_order": {"agree": 24, "disagree": 0, "too_close_to_tell": 4}}, "r²SCAN+rVV10 against rev-vdW-DF2": {"on_each_member's_sign": {"agree": 6, "disagree": 0, "too_close_to_tell": 2}, "on_each_pair's_order": {"agree": 24, "disagree": 0, "too_close_to_tell": 4}, "mean_difference": -0.085, "mean_absolute_difference_as_percent_of_the_mean_size": 15.7, "mean_absolute_difference_in_changes_between_members_as_percent_of_their_mean_size": 7.9}, "optB88-vdW against rev-vdW-DF2": {"on_each_member's_sign": {"agree": 6, "disagree": 0, "too_close_to_tell": 2}, "on_each_pair's_order": {"agree": 24, "disagree": 0, "too_close_to_tell": 4}, "mean_difference": -0.173, "mean_absolute_difference_as_percent_of_the_mean_size": 31.9, "mean_absolute_difference_in_changes_between_members_as_percent_of_their_mean_size": 10.8}, "BEEF-vdW against rev-vdW-DF2": {"on_each_member's_sign": {"agree": 5, "disagree": 0, "too_close_to_tell": 3}, "on_each_pair's_order": {"agree": 25, "disagree": 0, "too_close_to_tell": 3}, "mean_difference": 0.424, "mean_absolute_difference_as_percent_of_the_mean_size": 78.5, "mean_absolute_difference_in_changes_between_members_as_percent_of_their_mean_size": 17.3}}}, {"quantity": "the change of work function, in eV", "methods_and_checks": ["Plane-wave PAW DFT in VASP 6.6.1, at 0 K with no vibrations. rev-vdW-DF2 relaxed the structures, and r²SCAN+rVV10, optB88-vdW and BEEF-vdW are single points on those. These calculations missed our marks against measured monolayers, as their changes of work function are off by 69 to 87%, mostly too negative, and their energies are unchecked. A second, harder search of 55 random layers found a packing over 0.1 eV lower for 3 of them, by up to 0.3 eV (16%). It moved their changes of work function, which depend strongly on the packing, by about 0.14 eV (12%) on average, and by up to 1.6 eV."], "members": [{"member": "R–COOH → RCOO* + ½ H₂", "rev-vdW-DF2": -0.9, "r²SCAN+rVV10": -0.76, "optB88-vdW": -0.84, "BEEF-vdW": -0.62}, {"member": "R–C≡CH → RCC* + ½ H₂", "rev-vdW-DF2": -2.18, "r²SCAN+rVV10": -2.14, "optB88-vdW": -2.13, "BEEF-vdW": -1.99}, {"member": "R–NH₂ → RNH₂*", "note": "This layer is overcrowded: in rev-vdW-DF2 that of 3.92 per nm², at -0.92 eV a molecule, is lower even per area.", "rev-vdW-DF2": -2.71, "r²SCAN+rVV10": -2.69, "optB88-vdW": -2.69, "BEEF-vdW": -2.58}, {"member": "R–OH → RO* + ½ H₂", "rev-vdW-DF2": -0.92, "r²SCAN+rVV10": -0.78, "optB88-vdW": -0.87, "BEEF-vdW": -0.69}, {"member": "R–PO(OH)₂ → RPO₃* + H₂", "note": "This layer is overcrowded: in rev-vdW-DF2 that of 3.43 per nm², at 0.89 eV a molecule, is lower even per area.", "rev-vdW-DF2": -0.06, "r²SCAN+rVV10": 0.29, "optB88-vdW": 0.02, "BEEF-vdW": 0.27}, {"member": "R–PO(OH)₂ → RPO₃H* + ½ H₂", "rev-vdW-DF2": -1.19, "r²SCAN+rVV10": -1.04, "optB88-vdW": -1.14, "BEEF-vdW": -0.94}, {"member": "R–SH → RS* + ½ H₂", "rev-vdW-DF2": -1.49, "r²SCAN+rVV10": -1.4, "optB88-vdW": -1.43, "BEEF-vdW": -1.26}, {"member": "R–SO₃H → RSO₃* + ½ H₂", "rev-vdW-DF2": -1.65, "r²SCAN+rVV10": -1.5, "optB88-vdW": -1.59, "BEEF-vdW": -1.37}], "agreement": {"margin": 0.3, "all methods": {"on_each_member's_sign": {"agree": 7, "disagree": 0, "too_close_to_tell": 1}, "on_each_pair's_order": {"agree": 23, "disagree": 0, "too_close_to_tell": 5}}, "r²SCAN+rVV10 against rev-vdW-DF2": {"on_each_member's_sign": {"agree": 7, "disagree": 0, "too_close_to_tell": 1}, "on_each_pair's_order": {"agree": 23, "disagree": 0, "too_close_to_tell": 5}, "mean_difference": 0.135, "mean_absolute_difference_as_percent_of_the_mean_size": 9.7, "mean_absolute_difference_in_changes_between_members_as_percent_of_their_mean_size": 11.1}, "optB88-vdW against rev-vdW-DF2": {"on_each_member's_sign": {"agree": 7, "disagree": 0, "too_close_to_tell": 1}, "on_each_pair's_order": {"agree": 23, "disagree": 0, "too_close_to_tell": 5}, "mean_difference": 0.0538, "mean_absolute_difference_as_percent_of_the_mean_size": 3.9, "mean_absolute_difference_in_changes_between_members_as_percent_of_their_mean_size": 1.9}, "BEEF-vdW against rev-vdW-DF2": {"on_each_member's_sign": {"agree": 7, "disagree": 0, "too_close_to_tell": 1}, "on_each_pair's_order": {"agree": 23, "disagree": 0, "too_close_to_tell": 5}, "mean_difference": 0.24, "mean_absolute_difference_as_percent_of_the_mean_size": 17.3, "mean_absolute_difference_in_changes_between_members_as_percent_of_their_mean_size": 7.4}}}]}